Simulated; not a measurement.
{"property": "segregation of a dopant, solute or vacancy to a planar fault", "host": "Ge", "host_structure": "diamond-cubic", "fault": "coherent twin boundary on (1 1 1)", "guest": "Sb on a site of Ge, at a charge of +1", "series": ["Guests on sites of Ge at the coherent twin boundary on (1 1 1) in diamond-cubic Ge"], "definition": "A segregation energy is that of the cell with the guest at a site, less that with it at the reference, 7.8 Å from the fault's middle. A negative one means that the fault binds the guest. The cell has a uniform background of opposite charge, and no free carriers. The record is for this charge alone, which needn't be the stable one.", "method": "r²SCAN in VASP 6.6.1, with plane waves and PAW, in a fixed periodic cell of 240 sites, in which the faults lie 16 Å apart and the guest 13.9 Å from its images. The learned potential PET-MAD, which knows no charge, relaxed 20 starts, with the guest or its neighbours pushed off each site. r²SCAN relaxed every atom, from each ideal site, shaken and without symmetry. It took the PAW files Ge and Sb_GW, and our own optimiser moved the atoms. Any Bader charges are critic2's, on VASP's grid, and any moments are within the PAW spheres. The plane waves had a cutoff of 350 eV, with Gaussian smearing of 0.01 eV, and energies are taken to zero width. The k-mesh was 2×2×1, shifted off Γ. Each final structure was run with and without spin, unless it had closed shells and a gap of over 0.4 eV, and the lower state kept. HSE06 and PBEsol repeated the main sites as single points on r²SCAN's structures, at 350 and 350 eV. The structures were scaled by 1.004 for PBEsol, which brings the pure host to that functional's own volume. HSE06 began from r²SCAN's spin, at the one k-point (¼, ¼, ¼) and with a coarser grid for the orbitals, and its energies add r²SCAN's change from those to its own mesh and grid. There is no spin–orbit coupling, and no vibration or temperature. Neighbours are listed out to 3.00 Å, or to 1.22 times the nearest one's distance if that is more. The clean fault's and the perfect crystal's values are from smaller cells, with their own meshes and cutoffs. VASP's warning BRMIX is harmless where it comes from starting a charged cell with neutral atoms' densities.", "known_errors": "No segregation energy has been checked against a measurement. Wider or longer cells moved ten guests' energies by 0.003 eV (3%) on average, and at most by 0.019. A search with about three times the starts, and harder shakes, changed one of 32 cases drawn at random by over 0.01 eV: an interstitial H, by 0.08. None of those guests had a lone pair. Any checks and tests that are quoted were made in another program, our DFT code, on like cells. On 33 cases in semiconductors, the two programs' segregation energies differed on average by 0.005 eV (2%) in r²SCAN and 0.004 (2%) in HSE06, and at most by 0.04 of 1.5 eV.", "segregation_energy_on_the_site_nearest_the_fault's_middle_eV": {"r2SCAN": -0.054, "HSE06": -0.046, "PBEsol": -0.053}, "agreement": "The methods agree on the sign. They span 0.008, or 16% of their mean size.", "sites": [{"height_ang": -1.24, "segregation_energy_eV": {"r2SCAN": -0.054, "HSE06": -0.046, "PBEsol": -0.053}, "r2SCAN": {"without_the_guest": {"stacking": "hexagonal", "neighbours_ang": "3 Ge at 2.460, 1 Ge at 2.479"}, "neighbours_ang": "3 Ge at 2.637, 1 Ge at 2.656", "move_off_the_site_ang": 0.0, "bader_charge_e": 0.0, "gap_on_a_mesh_that_misses_the_band_edges_eV": 0.79}}, {"height_ang": -2.06, "segregation_energy_eV": {"r2SCAN": -0.026, "HSE06": -0.023, "PBEsol": -0.028}, "r2SCAN": {"without_the_guest": {"stacking": "cubic", "neighbours_ang": "4 Ge at 2.459"}, "neighbours_ang": "4 Ge at 2.635", "move_off_the_site_ang": 0.01, "bader_charge_e": 0.0, "gap_on_a_mesh_that_misses_the_band_edges_eV": 0.79}}, {"height_ang": -4.52, "segregation_energy_eV": {"r2SCAN": -0.001}, "r2SCAN": {"without_the_guest": {"stacking": "cubic", "neighbours_ang": "4 Ge at 2.458"}, "neighbours_ang": "4 Ge at 2.633", "move_off_the_site_ang": 0.0, "bader_charge_e": 0.0, "gap_on_a_mesh_that_misses_the_band_edges_eV": 0.83}}, {"height_ang": -5.33, "segregation_energy_eV": {"r2SCAN": -0.003}, "r2SCAN": {"without_the_guest": {"stacking": "cubic", "neighbours_ang": "4 Ge at 2.459"}, "neighbours_ang": "4 Ge at 2.634", "move_off_the_site_ang": 0.0, "bader_charge_e": 0.0, "gap_on_a_mesh_that_misses_the_band_edges_eV": 0.84}}, {"height_ang": -7.79, "role": "the reference", "stands_at_eV": 0.0, "r2SCAN": {"without_the_guest": {"stacking": "cubic", "neighbours_ang": "4 Ge at 2.459"}, "neighbours_ang": "4 Ge at 2.635", "move_off_the_site_ang": 0.0, "bader_charge_e": 0.0, "gap_on_a_mesh_that_misses_the_band_edges_eV": 0.84}}], "clean_fault_r2SCAN": {"energy_mJ_per_m2": 33.8, "expansion_along_the_normal_ang": 0.009, "volume_for_each_site_ang3": 22.92}, "perfect_crystal_r2SCAN": {"space_group": "Fd-3m (227)", "unstrained_cell_to_which_the_indices_refer": {"a_ang": 5.68, "b_ang": 5.68, "c_ang": 5.68, "alpha": 90.0, "beta": 90.0, "gamma": 90.0}, "bulk_modulus_at_fixed_shape_and_sites_GPa": 73, "unstrained_gap_on_its_own_denser_mesh_eV": 0.37}, "structures_r2SCAN": {"about": "The atoms are those nearest the guest, in Å from it, with z along the fault's normal.", "cell_ang": [[12.049, -6.957, 0.0], [0.0, 13.913, 0.0], [0.0, 0.0, 32.812]], "at_a_height_of_-1.24_ang": ["Sb 0.000 0.000 0.000", "Ge 2.151 1.242 -0.885", "Ge -2.152 1.241 -0.886", "Ge 0.000 -2.485 -0.885", "Ge 0.000 0.000 2.656", "Ge -2.018 3.522 0.009", "Ge 4.060 -0.012 0.009", "Ge -2.040 -3.510 0.009", "Ge 2.042 -3.510 0.009", "Ge -4.060 -0.012 0.009", "Ge 2.020 3.523 0.009", "Ge 0.001 -2.330 -3.332", "Ge -2.017 1.165 -3.332", "Ge 2.019 1.165 -3.333", "Ge 2.043 1.180 3.330", "Ge -0.001 -2.360 3.330", "Ge -2.044 1.179 3.331"], "at_the_reference": ["Sb 0.000 0.000 0.000", "Ge 2.150 1.241 -0.882", "Ge 0.000 -2.483 -0.882", "Ge -2.150 1.240 -0.883", "Ge 0.000 0.000 2.636", "Ge -2.041 -3.509 0.010", "Ge -4.059 -0.014 0.010", "Ge -2.017 3.522 0.009", "Ge 2.018 3.522 0.010", "Ge 4.060 -0.014 0.010", "Ge 2.042 -3.509 0.010", "Ge -2.043 -1.180 3.308", "Ge 2.044 -1.180 3.308", "Ge 0.000 2.360 3.308", "Ge 2.019 1.165 -3.332", "Ge 0.001 -2.331 -3.331", "Ge -2.018 1.165 -3.332"]}, "run_times": ["r²SCAN relaxation of the perfect crystal, in VASP (2 atoms): 169 s on 16 vCPUs (AMD EPYC).", "r²SCAN relaxation of a fault, with single points of it and of the perfect crystal, in VASP (20 atoms): 282 s on 32 vCPUs (AMD EPYC).", "a search of a guest's sites and forms on the learned potential PET-MAD (240 atoms): 89 s on 16 vCPUs (AMD EPYC).", "r²SCAN runs of the wide cell without a guest, in VASP, 2 runs (240 atoms): 808 to 3,998 s each on 32 vCPUs (AMD EPYC).", "r²SCAN relaxation and single point of a guest at one site, in VASP, 5 runs (240 atoms): 1,941 to 2,438 s each on 32 vCPUs (AMD EPYC).", "HSE06 single points on r²SCAN's structures, in VASP, 3 runs (240 atoms): 5,228 to 5,785 s each on 32 vCPUs (AMD EPYC, Intel Xeon).", "PBEsol search for the perfect crystal's volume, in VASP (2 atoms): 15 s on 16 vCPUs (AMD EPYC).", "PBEsol single points on r²SCAN's structures, in VASP, 3 runs (240 atoms): 399 to 491 s each on 32 vCPUs (AMD EPYC)."]}